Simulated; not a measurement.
{"material": "Pna2₁ ZnCl₂(010) on P6₃/mmc InGaO₃(10-10)", "family": "junctions of semiconductors and insulators", "design": {"substrate": "InGaO3", "film": "ZnCl2", "fit": 1}, "method": "One abrupt interface between two stoichiometric slabs in vacuum, at 0 K, with the film strained to the substrate. Indices are on the axes of each space group's standard setting. Each crystal was relaxed beforehand in r²SCAN+rVV10 in VASP. The learned potential PET-MAD ranked its faces and endings, and with D3 chose the arrangement, and but for magnetic metals and some other magnets set the film's thinning and inner displacements and each slab's far face, which DFT holds as they are. r²SCAN+rVV10 in our DFT code (PAW, 480 eV, dipole correction) relaxed up to 6 Å on each side of the interface, and the same atoms of each slab alone, for up to three pairs of endings. The values are those of the pair with the highest work of separation less the cost of its two cuts, which is the potential's less what the bare slabs gain in DFT. Band edges are those of the unstrained bulk crystals in HSE06, plus any spin–orbit shift from r²SCAN in VASP, lined up by the atoms' potentials in each slab's middle, and followed to the interface along any field there.", "check_against_measurements": {"summary": "The valence offsets were compared with published measurements on 103 pairs, whatever face was measured, and the conduction offsets on 40, many of them derived from measured gaps. They were 0.91 and 0.93 eV off (root mean square). Half of the valence offsets were within 0.38 eV, but 19 missed by over 1 eV, and the worst by 3.9 eV. Sorted afterwards, those with a face that is said to be made neutral by a partly filled plane, or with a warning of a field, did no better than predicting no change, and those with a gap of over 6 eV were about 1.2 eV off. The work and the dipole are unchecked. About a fifth of the library was added after this comparison: most of its magnets, ordered alloys and semimetals, every crystal of over 24 atoms, and those with Pr, Nd or a noble gas.", "properties": {"valence offset": {"bar": "missed, with a mean error in a change of 0.92 eV, against a bar of 0.35 and 1.76 for predicting no change", "least_change_taken_as_resolved": "0.95 eV"}, "conduction offset": {"bar": "missed, with a mean error in a change of 0.70 eV, against a bar of 0.35 and 1.42 for predicting no change", "least_change_taken_as_resolved": "0.95 eV"}}}, "warnings": ["Nothing tests how far the two crystals would react in time, or whether this interface could be grown. Other faces, endings or oxygen contents can give very different values."], "caution": "Some of these results are doubtful; see the notes after them.", "substrate": {"formula": "InGaO3", "space_group": "P6_3/mmc", "lattice_lengths_A": [3.322, 3.322, 12.027], "face": "(10-10)", "cells_in_the_ending": 1, "outer_planes_before_relaxing": "GaO₂, In₂O₂ at 1.0 Å, GaO₂ at 1.9 Å, GaO₂ at 2.9 Å", "on_the_relaxed_bare_face": "each element's outermost atom lies at a depth of 0.0 Å for O, 0.3 Å for Ga and 1.0 Å for In", "hse06_gap_eV": 3.3, "r2scan_rvv10_gap_without_spin_orbit_coupling_eV": 2.19, "spin_orbit_coupling_included": true, "bare_ionisation_energy_eV": 7.42, "bare_electron_affinity_eV": 4.12}, "film": {"formula": "ZnCl2", "space_group": "Pna2_1", "lattice_lengths_A": [6.367, 7.531, 6.056], "face": "(010)", "cells_in_the_ending": 1, "outer_planes_before_relaxing": "ZnCl₂, ZnCl₂ at 1.9 Å", "on_the_relaxed_bare_face": "each element's outermost atom lies at a depth of 0.0 Å for Cl and 1.0 Å for Zn", "note": "The lattice lengths are the unstrained crystal's, and the bare levels the strained film's.", "hse06_gap_eV": 5.57, "r2scan_rvv10_gap_without_spin_orbit_coupling_eV": 4.61, "spin_orbit_coupling_included": true, "bare_ionisation_energy_eV": 8.74, "bare_electron_affinity_eV": 3.17}, "fit": "2 cells of ZnCl₂(010) on 2 of InGaO₃(10-10), with [100] along [1-210], in 79.9 Å² and 200 atoms; the film is strained by +4.3% and −0.7% in the plane and −1.8% along its normal", "values": {"valence_offset_eV": -0.82, "conduction_offset_eV": 1.45, "work_of_separation_J_per_m2": 0.71, "shortest_distance_across_A": 1.92, "interface_dipole_eV": 0.5, "alignment": "straddling (type I), with the lower conduction edge in InGaO₃ and the higher valence edge in InGaO₃"}, "standard_errors": {}, "definitions": {"valence_offset_eV": "The film's valence edge less the substrate's.", "conduction_offset_eV": "The film's conduction edge less the substrate's.", "work_of_separation_J_per_m2": "The energy to part the interface into two relaxed slabs, with the film still strained.", "shortest_distance_across_A": "The shortest distance between an atom of the substrate and one of the film.", "interface_dipole_eV": "How far joining raises the film's levels against the substrate's, from where a common vacuum level puts them."}, "search": ["the learned potential PET-MAD, with D3's dispersion, relaxed 32 placings of 2 pairs of endings, and has a work of separation of 0.66 J/m² for this one", "InGaO₃ ends, before relaxing and in one cell of its face, in GaO₂, In₂O₂ at 1.0 Å, GaO₂ at 1.9 Å, GaO₂ at 2.9 Å", "ZnCl₂ ends, before relaxing and in one cell of its face, in ZnCl₂, ZnCl₂ at 1.9 Å"], "other_endings": ["in the same DFT with ZnCl₂ ending in another arrangement of the same planes, which ranks 0.07 J/m² behind: valence offset −0.95 eV, conduction offset +1.32 eV, dipole +0.62 eV and work of separation 0.63 J/m², with a bare ionisation energy of 9.00 eV for ZnCl₂ and Zn–O nearest across (its joined cell's furthest atom, of Cl, moved 1.35 Å; less sure, for a rearranged joined cell)"], "bonding": "shortest distance across 1.92 Å (Zn–O, the film's atom first); contacts within 1.17 times their covalent radii and 0.7 Å of both atoms' shortest: Zn–O 2.5 per nm² at 1.92–1.95 Å, Cl–Ga 1.3 per nm² at 2.35 Å, Cl–In 1.3 per nm² at 2.66 Å", "structure": {"cell_A": [[6.643, 0.0, 0.0], [0.0, 12.027, 0.0], [0.0, 0.0, 51.84]], "symbols": "Ga O O In In O O Ga O O Ga O O In In O O Ga O O Ga O O In In O O Ga O O Ga O O In In O O Ga O O Ga O O In In O O Ga O O Ga O O In In O O Ga O O Ga O O In In O O Ga O O Ga O O In In O O Ga O O Ga O O In In O O Ga O O Ga O O In In O O Ga O O Ga O O In In O O Ga O O Ga O O In In O O Ga O O Ga O O In In O O Ga O O Ga O O In In O O Ga O O Zn Cl Cl Cl Cl Zn Zn Cl Cl Cl Cl Zn Zn Cl Cl Cl Cl Zn Zn Cl Cl Cl Cl Zn Zn Cl Cl Cl Cl Zn Zn Cl Cl Cl Cl Zn Zn Cl Cl Cl Cl Zn Zn Cl Cl Cl Cl Zn Zn Cl Cl Cl Cl Zn Zn Cl Cl Cl Cl Zn", "substrate_atoms": 140, "positions_from_the_learned_potential_A": [[1.66, 3.0, 7.15], [1.66, 1.18, 6.81], [1.67, 4.82, 6.8], [0.0, 0.19, 7.84], [0.0, 5.81, 7.84], [6.64, 9.02, 7.94], [0.0, 3.01, 8.04], [1.66, 9.02, 8.69], [1.66, 11.14, 8.68], [1.66, 6.9, 8.67], [0.0, 3.01, 9.92], [0.0, 1.07, 9.85], [0.0, 4.95, 9.85], [1.66, 11.98, 10.72], [1.66, 6.06, 10.72], [1.66, 9.02, 10.66], [1.66, 3.01, 10.78], [6.64, 9.02, 11.64], [0.0, 10.97, 11.68], [0.0, 7.07, 11.68], [1.66, 3.01, 12.64], [1.66, 1.05, 12.64], [1.66, 4.96, 12.64], [0.0, 0.0, 13.6], [0.0, 6.01, 13.6], [0.0, 9.02, 13.6], [0.0, 3.01, 13.6], [1.66, 9.02, 14.56], [1.66, 10.98, 14.56], [1.66, 7.07, 14.56], [0.0, 3.01, 15.52], [0.0, 1.05, 15.52], [0.0, 4.96, 15.52], [1.66, 0.0, 16.48], [1.66, 6.01, 16.48], [1.66, 9.02, 16.48], [1.66, 3.01, 16.48], [3.32, 9.02, 17.44], [3.32, 10.98, 17.44], [3.32, 7.07, 17.44], [1.66, 3.01, 18.4], [1.66, 1.05, 18.4], [1.66, 4.96, 18.4], [0.0, 0.0, 19.36], [0.0, 6.01, 19.36], [0.0, 9.02, 19.36], [0.0, 3.01, 19.36], [1.66, 9.02, 20.31], [1.66, 10.98, 20.31], [1.66, 7.07, 20.31], [6.64, 3.02, 21.3], [0.0, 1.06, 21.25], [0.0, 4.98, 21.29], [1.65, 0.03, 22.21], [1.67, 6.01, 22.24], [1.67, 9.0, 22.22], [1.66, 3.0, 22.26], [3.34, 9.06, 23.11], [3.32, 11.02, 23.2], [3.32, 7.11, 23.13], [1.64, 3.0, 24.21], [1.47, 0.96, 24.19], [1.8, 5.02, 24.19], [0.01, 11.7, 25.04], [0.02, 5.77, 25.14], [6.55, 9.24, 25.0], [6.64, 3.35, 25.02], [1.66, 9.05, 25.79], [1.74, 10.89, 26.06], [1.57, 7.22, 26.01], [4.98, 3.0, 7.15], [4.99, 1.18, 6.81], [4.99, 4.82, 6.8], [3.32, 0.19, 7.84], [3.32, 5.81, 7.84], [3.32, 9.02, 7.94], [3.32, 3.01, 8.04], [4.98, 9.02, 8.69], [4.99, 11.14, 8.68], [4.98, 6.9, 8.67], [3.32, 3.01, 9.92], [3.32, 1.07, 9.85], [3.32, 4.95, 9.85], [4.98, 11.98, 10.72], [4.98, 6.06, 10.72], [4.98, 9.02, 10.66], [4.98, 3.01, 10.78], [3.32, 9.02, 11.64], [3.32, 10.97, 11.68], [3.32, 7.07, 11.68], [4.98, 3.01, 12.64], [4.98, 1.05, 12.64], [4.98, 4.96, 12.64], [3.32, 0.0, 13.6], [3.32, 6.01, 13.6], [3.32, 9.02, 13.6], [3.32, 3.01, 13.6], [4.98, 9.02, 14.56], [4.98, 10.98, 14.56], [4.98, 7.07, 14.56], [3.32, 3.01, 15.52], [3.32, 1.05, 15.52], [3.32, 4.96, 15.52], [4.98, 0.0, 16.48], [4.98, 6.01, 16.48], [4.98, 9.02, 16.48], [4.98, 3.01, 16.48], [6.64, 9.02, 17.44], [6.64, 10.98, 17.44], [6.64, 7.07, 17.44], [4.98, 3.01, 18.4], [4.98, 1.05, 18.4], [4.98, 4.96, 18.4], [3.32, 0.0, 19.36], [3.32, 6.01, 19.36], [3.32, 9.02, 19.36], [3.32, 3.01, 19.36], [4.98, 9.02, 20.31], [4.98, 10.98, 20.31], [4.98, 7.07, 20.31], [3.32, 3.02, 21.3], [3.32, 1.05, 21.28], [3.32, 4.97, 21.27], [5.0, 0.03, 22.22], [4.97, 6.0, 22.25], [4.98, 9.01, 22.19], [4.98, 3.01, 22.27], [6.63, 8.97, 23.09], [0.01, 10.91, 23.03], [6.63, 7.04, 23.25], [5.0, 3.0, 24.22], [5.17, 0.96, 24.18], [4.84, 5.04, 24.22], [3.3, 0.24, 25.04], [3.29, 6.24, 25.12], [3.41, 8.95, 25.02], [3.32, 2.55, 24.93], [4.99, 9.02, 26.0], [4.85, 11.09, 26.14], [5.02, 7.08, 26.19], [1.97, 11.24, 44.2], [1.43, 9.38, 45.04], [3.87, 0.37, 44.52], [0.65, 0.48, 42.88], [5.09, 9.42, 42.8], [5.19, 11.69, 42.79], [4.09, 2.67, 40.89], [4.17, 0.4, 40.87], [1.95, 9.44, 40.91], [5.26, 9.45, 39.09], [0.85, 0.42, 39.08], [0.77, 2.7, 39.09], [1.89, 11.72, 37.19], [1.81, 9.44, 37.21], [4.05, 0.42, 37.21], [0.72, 0.43, 35.38], [5.13, 9.44, 35.39], [5.22, 11.71, 35.4], [4.09, 2.69, 33.5], [4.17, 0.42, 33.51], [1.94, 9.45, 33.51], [5.3, 9.52, 31.74], [0.83, 0.38, 31.73], [0.75, 2.65, 31.75], [1.64, 11.82, 29.69], [1.8, 9.56, 29.74], [3.77, 0.54, 29.43], [0.3, 0.8, 28.15], [5.41, 9.19, 28.29], [5.08, 11.47, 28.0], [1.97, 5.22, 44.2], [1.43, 3.37, 45.04], [3.87, 6.38, 44.52], [0.65, 6.49, 42.88], [5.09, 3.4, 42.8], [5.19, 5.68, 42.79], [4.09, 8.68, 40.89], [4.17, 6.41, 40.87], [1.95, 3.43, 40.91], [5.26, 3.43, 39.09], [0.85, 6.44, 39.08], [0.77, 8.71, 39.09], [1.89, 5.71, 37.19], [1.81, 3.43, 37.21], [4.05, 6.44, 37.21], [0.72, 6.44, 35.38], [5.13, 3.43, 35.39], [5.22, 5.7, 35.4], [4.09, 8.71, 33.5], [4.17, 6.43, 33.51], [1.94, 3.44, 33.51], [5.28, 3.41, 31.67], [0.63, 6.47, 31.39], [0.81, 8.72, 31.66], [1.8, 5.52, 29.6], [2.08, 3.31, 30.06], [3.72, 6.71, 29.88], [0.14, 5.16, 28.03], [3.33, 4.62, 27.23], [4.77, 6.24, 27.94]], "relaxed_positions_A": [[1.66, 3.0, 7.15], [1.66, 1.18, 6.81], [1.67, 4.82, 6.8], [0.0, 0.19, 7.84], [0.0, 5.81, 7.84], [6.64, 9.02, 7.94], [0.0, 3.01, 8.04], [1.66, 9.02, 8.69], [1.66, 11.14, 8.68], [1.66, 6.9, 8.67], [0.0, 3.01, 9.92], [0.0, 1.07, 9.85], [0.0, 4.95, 9.85], [1.66, 11.98, 10.72], [1.66, 6.06, 10.72], [1.66, 9.02, 10.66], [1.66, 3.01, 10.78], [6.64, 9.02, 11.64], [0.0, 10.97, 11.68], [0.0, 7.07, 11.68], [1.66, 3.01, 12.64], [1.66, 1.05, 12.64], [1.66, 4.96, 12.64], [0.0, 0.0, 13.6], [0.0, 6.01, 13.6], [0.0, 9.02, 13.6], [0.0, 3.01, 13.6], [1.66, 9.02, 14.56], [1.66, 10.98, 14.56], [1.66, 7.07, 14.56], [0.0, 3.01, 15.52], [0.0, 1.05, 15.52], [0.0, 4.96, 15.52], [1.66, 0.0, 16.48], [1.66, 6.01, 16.48], [1.66, 9.02, 16.48], [1.66, 3.01, 16.48], [3.32, 9.02, 17.44], [3.32, 10.98, 17.44], [3.32, 7.07, 17.44], [1.66, 3.01, 18.4], [1.66, 1.05, 18.4], [1.66, 4.96, 18.4], [0.0, 0.0, 19.36], [0.0, 6.01, 19.36], [0.0, 9.02, 19.36], [0.0, 3.01, 19.36], [1.66, 9.02, 20.31], [1.66, 10.98, 20.31], [1.66, 7.07, 20.31], [6.64, 3.02, 21.3], [-0.0, 1.07, 21.25], [0.0, 4.97, 21.29], [1.65, 0.04, 22.21], [1.66, 6.01, 22.24], [1.67, 9.0, 22.22], [1.66, 3.0, 22.26], [3.34, 9.06, 23.11], [3.32, 11.01, 23.2], [3.32, 7.11, 23.13], [1.64, 3.0, 24.22], [1.47, 0.96, 24.19], [1.79, 5.02, 24.19], [0.02, 11.71, 25.04], [0.02, 5.79, 25.14], [6.55, 9.24, 25.0], [6.64, 3.34, 25.02], [1.66, 9.05, 25.79], [1.75, 10.88, 26.05], [1.57, 7.23, 26.0], [4.98, 3.0, 7.15], [4.99, 1.18, 6.81], [4.99, 4.82, 6.8], [3.32, 0.19, 7.84], [3.32, 5.81, 7.84], [3.32, 9.02, 7.94], [3.32, 3.01, 8.04], [4.98, 9.02, 8.69], [4.99, 11.14, 8.68], [4.98, 6.9, 8.67], [3.32, 3.01, 9.92], [3.32, 1.07, 9.85], [3.32, 4.95, 9.85], [4.98, 11.98, 10.72], [4.98, 6.06, 10.72], [4.98, 9.02, 10.66], [4.98, 3.01, 10.78], [3.32, 9.02, 11.64], [3.32, 10.97, 11.68], [3.32, 7.07, 11.68], [4.98, 3.01, 12.64], [4.98, 1.05, 12.64], [4.98, 4.96, 12.64], [3.32, 0.0, 13.6], [3.32, 6.01, 13.6], [3.32, 9.02, 13.6], [3.32, 3.01, 13.6], [4.98, 9.02, 14.56], [4.98, 10.98, 14.56], [4.98, 7.07, 14.56], [3.32, 3.01, 15.52], [3.32, 1.05, 15.52], [3.32, 4.96, 15.52], [4.98, 0.0, 16.48], [4.98, 6.01, 16.48], [4.98, 9.02, 16.48], [4.98, 3.01, 16.48], [6.64, 9.02, 17.44], [6.64, 10.98, 17.44], [6.64, 7.07, 17.44], [4.98, 3.01, 18.4], [4.98, 1.05, 18.4], [4.98, 4.96, 18.4], [3.32, 0.0, 19.36], [3.32, 6.01, 19.36], [3.32, 9.02, 19.36], [3.32, 3.01, 19.36], [4.98, 9.02, 20.31], [4.98, 10.98, 20.31], [4.98, 7.07, 20.31], [3.32, 3.02, 21.3], [3.32, 1.06, 21.28], [3.32, 4.96, 21.27], [5.0, 0.04, 22.22], [4.97, 5.99, 22.25], [4.98, 9.01, 22.19], [4.98, 3.01, 22.27], [6.63, 8.97, 23.09], [0.01, 10.91, 23.04], [6.63, 7.04, 23.25], [5.0, 3.0, 24.22], [5.17, 0.96, 24.19], [4.85, 5.04, 24.23], [3.3, 0.23, 25.03], [3.29, 6.24, 25.12], [3.41, 8.94, 25.02], [3.32, 2.57, 24.92], [4.99, 9.02, 26.0], [4.84, 11.08, 26.15], [5.02, 7.09, 26.19], [1.98, 11.23, 44.18], [1.44, 9.38, 45.01], [3.88, 0.36, 44.49], [0.65, 0.47, 42.86], [5.09, 9.41, 42.77], [5.19, 11.69, 42.76], [4.1, 2.66, 40.86], [4.18, 0.39, 40.85], [1.95, 9.44, 40.89], [5.27, 9.44, 39.06], [0.85, 0.42, 39.05], [0.77, 2.7, 39.07], [1.9, 11.71, 37.17], [1.81, 9.44, 37.18], [4.05, 0.42, 37.18], [0.73, 0.42, 35.36], [5.13, 9.43, 35.36], [5.22, 11.71, 35.37], [4.09, 2.69, 33.47], [4.17, 0.41, 33.48], [1.95, 9.44, 33.48], [5.31, 9.52, 31.72], [0.81, 0.37, 31.7], [0.75, 2.64, 31.73], [1.65, 11.82, 29.67], [1.81, 9.56, 29.73], [3.78, 0.53, 29.44], [0.31, 0.79, 28.12], [5.42, 9.18, 28.3], [5.09, 11.46, 28.01], [1.98, 5.22, 44.18], [1.44, 3.36, 45.01], [3.88, 6.37, 44.49], [0.65, 6.48, 42.86], [5.09, 3.4, 42.77], [5.19, 5.68, 42.76], [4.1, 8.68, 40.86], [4.18, 6.41, 40.85], [1.95, 3.42, 40.89], [5.27, 3.43, 39.06], [0.85, 6.43, 39.05], [0.77, 8.71, 39.07], [1.9, 5.7, 37.17], [1.81, 3.43, 37.18], [4.05, 6.43, 37.18], [0.73, 6.44, 35.36], [5.13, 3.42, 35.36], [5.22, 5.69, 35.37], [4.09, 8.7, 33.47], [4.17, 6.43, 33.48], [1.95, 3.43, 33.48], [5.28, 3.41, 31.65], [0.63, 6.47, 31.37], [0.81, 8.72, 31.63], [1.8, 5.52, 29.58], [2.08, 3.3, 30.03], [3.72, 6.71, 29.87], [0.13, 5.16, 28.01], [3.34, 4.61, 27.22], [4.77, 6.25, 27.94]], "largest_force_eV_per_A": 0.017}, "notes_on_the_results": {"warnings": ["The joined cell has rearranged, moving an atom of Cl in ZnCl₂ by 2.3 Å, and another search could end elsewhere.", "Alone, the slab of ZnCl₂ has rearranged, moving an atom of Cl by 2.7 Å. Its bare levels are that slab's, and the work is measured against it."]}, "run_times": ["structure search with the learned potential PET-MAD and D3 (200 atoms): 620 s on 16 vCPUs (AMD EPYC).", "r²SCAN+rVV10 potentials and edges of a bulk crystal in our DFT code, 2 runs (10 to 12 atoms): 6 to 7 s each on 16 vCPUs (AMD EPYC).", "HSE06 band edges of a bulk crystal in our DFT code, 2 runs (10 to 12 atoms): 8 to 11 s each on 16 vCPUs (AMD EPYC).", "r²SCAN+rVV10 relaxation of a slab in our DFT code, 5 runs (60 to 200 atoms): 31 to 702 s each on 16 vCPUs (AMD EPYC).", "r²SCAN+rVV10 single point of a slab in our DFT code, 5 runs (60 to 200 atoms): 33 to 258 s each on 16 vCPUs (AMD EPYC, Intel Xeon)."]}